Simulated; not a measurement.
{"material": "R-3c Al₂O₃(01-12) on P2₁/m Zn₃Mo₂O₉(101)", "family": "junctions of semiconductors and insulators", "design": {"substrate": "Zn3Mo2O9", "film": "Al2O3", "fit": 1}, "method": "One abrupt interface between two stoichiometric slabs in vacuum, at 0 K, with the film strained to the substrate. Indices are on the axes of each space group's standard setting. Each crystal was relaxed beforehand in r²SCAN+rVV10 in VASP. The learned potential PET-MAD ranked its faces and endings, and with D3 chose the arrangement, and but for magnetic metals and some other magnets set the film's thinning and inner displacements and each slab's far face, which DFT holds as they are. r²SCAN+rVV10 in our DFT code (PAW, 480 eV, dipole correction) relaxed up to 6 Å on each side of the interface, and the same atoms of each slab alone, for up to three pairs of endings. The values are those of the pair with the highest work of separation less the cost of its two cuts, which is the potential's less what the bare slabs gain in DFT. Band edges are those of the unstrained bulk crystals in HSE06, plus any spin–orbit shift from r²SCAN in VASP, lined up by the atoms' potentials in each slab's middle, and followed to the interface along any field there.", "check_against_measurements": {"summary": "The valence offsets were compared with published measurements on 103 pairs, whatever face was measured, and the conduction offsets on 40, many of them derived from measured gaps. They were 0.91 and 0.93 eV off (root mean square). Half of the valence offsets were within 0.38 eV, but 19 missed by over 1 eV, and the worst by 3.9 eV. Sorted afterwards, those with a face that is said to be made neutral by a partly filled plane, or with a warning of a field, did no better than predicting no change, and those with a gap of over 6 eV were about 1.2 eV off. The work and the dipole are unchecked. About a fifth of the library was added after this comparison: most of its magnets, ordered alloys and semimetals, every crystal of over 24 atoms, and those with Pr, Nd or a noble gas.", "properties": {"valence offset": {"bar": "missed, with a mean error in a change of 0.92 eV, against a bar of 0.35 and 1.76 for predicting no change", "least_change_taken_as_resolved": "0.95 eV"}, "conduction offset": {"bar": "missed, with a mean error in a change of 0.70 eV, against a bar of 0.35 and 1.42 for predicting no change", "least_change_taken_as_resolved": "0.95 eV"}}}, "known_limit": "Our DFT code often warns that a k-mesh, which is shifted off Γ, lacks the crystal's symmetry. For 107 bulk crystals with that warning, the HSE06 gaps were within 0.1 eV of VASP's. Its effect on the slabs is untested.", "warnings": ["Only those faces of Zn₃Mo₂O₉ that have small cells were tried, so it may have one of lower energy.", "Nothing tests how far the two crystals would react in time, or whether this interface could be grown. Other faces, endings or oxygen contents can give very different values."], "caution": "Some of these results are doubtful; see the notes after them.", "substrate": {"formula": "Zn3Mo2O9", "space_group": "P2_1/m", "lattice_lengths_A": [7.721, 7.091, 8.348], "face": "(101)", "cells_in_the_ending": 1, "outer_planes_before_relaxing": "ZnO₂, O at 0.3 Å, MoO at 1.0 Å, ZnMoO₄ at 1.6 Å (the cut goes through a plane of Zn₂O₄, and leaves it partly filled, with ZnO₂)", "on_the_relaxed_bare_face": "each element's outermost atom lies at a depth of 0.0 Å for O, 0.3 Å for Zn and 0.9 Å for Mo", "hse06_gap_eV": 4.4, "r2scan_rvv10_gap_without_spin_orbit_coupling_eV": 3.17, "spin_orbit_coupling_included": true, "bare_ionisation_energy_eV": 7.85, "bare_electron_affinity_eV": 3.45}, "film": {"formula": "Al2O3", "space_group": "R-3c", "lattice_lengths_A": [4.749, 4.749, 12.952], "face": "(01-12)", "cells_in_the_ending": 1, "outer_planes_before_relaxing": "O₂, Al₂ at 0.4 Å, O₂ at 1.1 Å, Al₂ at 1.8 Å", "on_the_relaxed_bare_face": "each element's outermost atom lies at a depth of 0.0 Å for O and 0.4 Å for Al", "note": "The lattice lengths are the unstrained crystal's, and the bare levels the strained film's.", "hse06_gap_eV": 8.2, "r2scan_rvv10_gap_without_spin_orbit_coupling_eV": 7.18, "spin_orbit_coupling_included": false, "bare_ionisation_energy_eV": 8.25, "bare_electron_affinity_eV": 0.05}, "fit": "4 cells of Al₂O₃(01-12) on 1 of Zn₃Mo₂O₉(101), with [20-2-1] along [010], in 97.3 Å² and 340 atoms; the film is strained by +4.2% and −3.9% in the plane and +0.2% along its normal", "values": {"valence_offset_eV": -0.44, "conduction_offset_eV": 3.35, "work_of_separation_J_per_m2": 1.15, "shortest_distance_across_A": 1.83, "interface_dipole_eV": -0.04, "alignment": "straddling (type I), with the lower conduction edge in Zn₃Mo₂O₉ and the higher valence edge in Zn₃Mo₂O₉"}, "standard_errors": {}, "definitions": {"valence_offset_eV": "The film's valence edge less the substrate's.", "conduction_offset_eV": "The film's conduction edge less the substrate's.", "work_of_separation_J_per_m2": "The energy to part the interface into two relaxed slabs, with the film still strained.", "shortest_distance_across_A": "The shortest distance between an atom of the substrate and one of the film.", "interface_dipole_eV": "How far joining raises the film's levels against the substrate's, from where a common vacuum level puts them."}, "search": ["the learned potential PET-MAD, with D3's dispersion, relaxed 32 placings, and has a work of separation of 1.19 J/m² for this one", "Zn₃Mo₂O₉ ends, before relaxing and in one cell of its face, in ZnO₂, O at 0.3 Å, MoO at 1.0 Å, ZnMoO₄ at 1.6 Å (the cut goes through a plane of Zn₂O₄, and leaves it partly filled, with ZnO₂)", "Al₂O₃ ends, before relaxing and in one cell of its face, in O₂, Al₂ at 0.4 Å, O₂ at 1.1 Å, Al₂ at 1.8 Å"], "other_endings": [], "bonding": "shortest distance across 1.83 Å (Al–O, the film's atom first); contacts within 1.17 times their covalent radii and 0.7 Å of both atoms' shortest: Al–O 5.1 per nm² at 1.83–1.99 Å, O–Zn 1.0 per nm² at 1.92 Å, O–Mo 2.1 per nm² at 2.12–2.42 Å", "structure": {"cell_A": [[7.091, 0.0, 0.0], [0.0, 13.726, 0.0], [0.0, 0.0, 50.4]], "symbols": "O O Zn O O Mo O O Zn Mo O O O Zn Zn O O O Mo Zn O O Mo O O Zn O O O O Zn O O Mo O O Zn Mo O O O Zn Zn O O O Mo Zn O O Mo O O Zn O O O O Zn O O Mo O O Zn Mo O O O Zn Zn O O O Mo Zn O O Mo O O Zn O O O O Zn O O Mo O O Zn Mo O O O Zn Zn O O O Mo Zn O O Mo O O Zn O O O O Zn O O Mo O O Zn Mo O O O Zn Zn O O O Mo Zn O O Mo O O Zn O O O O Al Al O O Al Al O O O O Al Al O O Al Al O O O O Al Al O O Al Al O O O O Al Al O O Al Al O O O O Al Al O O Al Al O O O O Al Al O O Al Al O O O O Al Al O O Al Al O O O O Al Al O O Al Al O O O O Al Al O O Al Al O O O O Al Al O O Al Al O O O O Al Al O O Al Al O O O O Al Al O O Al Al O O O O Al Al O O Al Al O O O O Al Al O O Al Al O O O O Al Al O O Al Al O O O O Al Al O O Al Al O O O O Al Al O O Al Al O O O O Al Al O O Al Al O O O O Al Al O O Al Al O O O O Al Al O O Al Al O O", "substrate_atoms": 140, "positions_from_the_learned_potential_A": [[0.23, 4.45, 6.55], [3.32, 4.45, 6.55], [5.32, 4.21, 6.9], [1.77, 7.98, 6.76], [5.32, 2.35, 7.39], [1.77, 4.28, 7.45], [0.24, 10.19, 7.77], [3.31, 10.19, 7.77], [5.32, 9.91, 8.17], [1.77, 9.2, 7.93], [1.77, 12.91, 8.19], [1.77, 2.66, 8.14], [5.32, 5.27, 8.5], [3.44, 12.2, 8.59], [0.1, 12.2, 8.6], [1.78, 5.41, 8.81], [5.32, 8.09, 8.6], [5.32, 11.69, 8.87], [5.32, 1.6, 8.99], [1.77, 0.92, 8.99], [6.75, 0.57, 9.14], [3.89, 0.57, 9.14], [5.32, 6.62, 9.58], [1.77, 8.43, 9.52], [5.32, 2.84, 10.23], [1.77, 6.65, 10.32], [6.75, 6.51, 10.62], [3.88, 6.52, 10.62], [0.32, 11.65, 10.64], [3.22, 11.65, 10.64], [5.32, 11.47, 10.83], [1.77, 1.43, 10.93], [5.32, 9.64, 11.55], [1.77, 11.47, 11.65], [0.34, 3.69, 12.04], [3.21, 3.69, 12.04], [5.32, 3.38, 12.11], [1.77, 2.65, 12.18], [1.77, 6.43, 12.29], [1.77, 9.86, 12.33], [5.32, 12.62, 12.37], [3.55, 5.76, 12.66], [0.0, 5.76, 12.66], [1.77, 12.63, 12.96], [5.32, 1.67, 13.0], [5.32, 5.1, 13.04], [5.32, 8.88, 13.14], [1.77, 8.14, 13.22], [6.75, 7.83, 13.29], [3.89, 7.83, 13.29], [5.32, 0.05, 13.69], [1.77, 1.87, 13.76], [5.32, 10.12, 14.39], [1.77, 0.07, 14.52], [6.75, 13.55, 14.72], [3.89, 13.55, 14.72], [0.34, 5.21, 14.78], [3.2, 5.21, 14.78], [5.32, 4.96, 14.99], [1.77, 8.64, 15.11], [5.32, 3.16, 15.74], [1.77, 4.98, 15.81], [0.34, 10.92, 16.21], [3.21, 10.92, 16.21], [5.32, 10.61, 16.28], [1.77, 9.88, 16.36], [1.77, 13.66, 16.46], [1.77, 3.36, 16.5], [5.32, 6.13, 16.54], [3.55, 12.99, 16.84], [0.0, 12.99, 16.84], [1.77, 6.13, 17.13], [5.32, 8.9, 17.17], [5.32, 12.33, 17.21], [5.32, 2.38, 17.32], [1.77, 1.65, 17.4], [6.75, 1.34, 17.46], [3.89, 1.34, 17.46], [5.32, 7.28, 17.86], [1.77, 9.1, 17.94], [5.32, 3.62, 18.56], [1.77, 7.3, 18.69], [6.75, 7.05, 18.89], [3.89, 7.05, 18.89], [0.34, 12.44, 18.95], [3.2, 12.44, 18.95], [5.32, 12.19, 19.16], [1.77, 2.14, 19.28], [5.32, 10.39, 19.91], [1.77, 12.21, 19.98], [0.34, 4.43, 20.38], [3.21, 4.43, 20.38], [5.32, 4.12, 20.45], [1.77, 3.38, 20.53], [1.77, 7.16, 20.64], [1.77, 10.59, 20.67], [5.32, 13.36, 20.71], [3.55, 6.5, 21.01], [0.0, 6.5, 21.01], [1.77, 13.36, 21.31], [5.32, 2.4, 21.35], [5.32, 5.83, 21.38], [5.32, 9.61, 21.49], [1.77, 8.88, 21.57], [6.77, 8.58, 21.63], [3.87, 8.59, 21.6], [5.35, 0.77, 22.03], [1.77, 2.63, 22.13], [5.38, 10.78, 22.82], [1.82, 0.83, 22.83], [6.82, 0.48, 23.0], [3.87, 0.46, 22.98], [0.15, 5.49, 23.02], [3.08, 5.73, 22.9], [5.17, 5.62, 23.31], [1.99, 9.67, 23.46], [4.86, 4.57, 24.92], [1.65, 5.67, 23.95], [0.62, 11.63, 24.95], [3.41, 11.8, 24.64], [5.56, 11.26, 24.8], [2.1, 10.66, 24.87], [1.84, 0.78, 24.83], [1.83, 4.33, 25.01], [5.05, 7.43, 24.14], [3.85, 0.15, 24.99], [0.11, 13.69, 25.05], [1.49, 7.24, 24.74], [5.97, 9.49, 25.53], [5.52, 13.05, 25.58], [5.06, 3.16, 25.94], [1.49, 2.51, 25.71], [5.24, 1.9, 24.78], [3.29, 2.62, 26.45], [5.28, 7.84, 25.82], [2.57, 9.67, 26.36], [6.91, 3.34, 26.39], [1.77, 7.73, 26.53], [6.41, 6.61, 26.4], [3.71, 7.17, 26.51], [5.33, 2.17, 43.85], [0.66, 1.09, 43.83], [5.84, 3.83, 43.43], [6.09, 0.6, 43.44], [6.24, 12.57, 42.97], [4.07, 0.2, 42.91], [4.36, 1.98, 42.17], [4.37, 12.3, 42.14], [1.57, 0.24, 41.7], [6.19, 1.27, 41.7], [4.97, 12.77, 40.43], [3.89, 1.43, 40.43], [5.7, 0.73, 40.04], [2.17, 0.74, 40.05], [5.99, 2.53, 39.34], [0.28, 0.45, 39.33], [4.12, 12.54, 38.63], [4.11, 2.23, 38.62], [4.85, 0.51, 38.27], [5.92, 11.84, 38.27], [4.72, 2.71, 36.92], [0.11, 1.68, 36.92], [1.91, 0.97, 36.57], [5.47, 0.98, 36.58], [5.75, 13.06, 35.86], [3.58, 0.68, 35.85], [0.33, 12.77, 35.15], [3.86, 12.77, 35.14], [1.06, 0.74, 34.79], [5.68, 1.78, 34.8], [4.48, 13.24, 33.45], [6.95, 12.21, 33.44], [5.21, 1.21, 33.09], [1.68, 1.22, 33.1], [5.51, 3.0, 32.41], [6.89, 0.92, 32.4], [3.63, 13.02, 31.69], [0.06, 13.0, 31.67], [4.37, 0.98, 31.31], [5.43, 12.3, 31.29], [0.66, 13.48, 30.01], [6.71, 2.18, 29.99], [1.41, 1.45, 29.57], [4.99, 1.47, 29.6], [5.25, 13.57, 28.82], [3.09, 1.16, 28.82], [7.01, 13.32, 28.27], [3.27, 13.15, 28.31], [0.51, 1.24, 27.86], [5.21, 2.38, 27.9], [5.33, 9.03, 43.85], [0.66, 7.95, 43.83], [5.84, 10.69, 43.43], [6.09, 7.46, 43.44], [6.24, 5.71, 42.97], [4.07, 7.06, 42.91], [4.36, 8.84, 42.17], [4.37, 5.44, 42.14], [1.57, 7.11, 41.7], [6.19, 8.13, 41.7], [4.97, 5.9, 40.43], [3.89, 8.3, 40.43], [5.7, 7.6, 40.04], [2.17, 7.6, 40.05], [5.99, 9.39, 39.34], [0.28, 7.31, 39.33], [4.12, 5.67, 38.63], [4.11, 9.1, 38.62], [4.85, 7.37, 38.27], [5.92, 4.97, 38.27], [4.72, 9.57, 36.92], [0.11, 8.54, 36.92], [1.91, 7.83, 36.57], [5.47, 7.84, 36.58], [5.75, 6.2, 35.86], [3.58, 7.55, 35.85], [0.33, 5.91, 35.15], [3.86, 5.9, 35.14], [1.06, 7.61, 34.79], [5.68, 8.64, 34.8], [4.48, 6.37, 33.45], [6.95, 5.35, 33.44], [5.21, 8.07, 33.09], [1.68, 8.08, 33.1], [5.5, 9.87, 32.41], [6.88, 7.78, 32.4], [3.63, 6.14, 31.66], [0.07, 6.14, 31.66], [4.35, 7.85, 31.32], [5.44, 5.44, 31.31], [0.68, 6.65, 30.01], [6.66, 9.04, 30.02], [1.44, 8.32, 29.63], [4.89, 8.32, 29.6], [5.26, 6.69, 28.89], [3.08, 8.05, 28.86], [6.98, 6.42, 28.2], [3.41, 6.31, 28.16], [0.53, 8.18, 27.92], [5.14, 9.13, 27.87], [1.79, 5.6, 43.85], [4.21, 4.52, 43.83], [2.29, 7.26, 43.43], [2.54, 4.03, 43.44], [2.7, 2.28, 42.97], [0.52, 3.63, 42.91], [0.82, 5.41, 42.17], [0.83, 2.0, 42.14], [5.12, 3.67, 41.7], [2.65, 4.7, 41.7], [1.43, 2.47, 40.43], [0.35, 4.87, 40.43], [2.15, 4.16, 40.04], [5.71, 4.17, 40.05], [2.45, 5.96, 39.34], [3.83, 3.88, 39.33], [0.57, 2.24, 38.63], [0.56, 5.67, 38.62], [1.31, 3.94, 38.27], [2.37, 1.54, 38.27], [1.18, 6.14, 36.92], [3.65, 5.11, 36.92], [5.45, 4.4, 36.57], [1.92, 4.41, 36.58], [2.2, 2.77, 35.86], [0.04, 4.12, 35.85], [3.88, 2.48, 35.15], [0.32, 2.47, 35.14], [4.61, 4.18, 34.79], [2.13, 5.21, 34.8], [0.93, 2.94, 33.45], [3.41, 1.91, 33.44], [1.66, 4.64, 33.09], [5.22, 4.65, 33.1], [1.97, 6.43, 32.41], [3.34, 4.35, 32.4], [0.09, 2.73, 31.67], [3.62, 2.71, 31.66], [0.83, 4.42, 31.3], [1.89, 2.01, 31.3], [4.22, 3.18, 30.0], [3.17, 5.59, 29.98], [4.98, 4.88, 29.57], [1.45, 4.94, 29.58], [1.7, 3.27, 28.83], [6.68, 4.64, 28.85], [3.41, 3.0, 28.24], [6.95, 2.94, 28.19], [4.13, 4.65, 27.88], [1.65, 5.88, 27.86], [1.79, 12.46, 43.85], [4.21, 11.38, 43.83], [2.29, 0.4, 43.43], [2.54, 10.89, 43.44], [2.7, 9.14, 42.97], [0.52, 10.49, 42.91], [0.82, 12.27, 42.17], [0.83, 8.87, 42.14], [5.12, 10.54, 41.7], [2.65, 11.56, 41.7], [1.43, 9.33, 40.43], [0.35, 11.73, 40.43], [2.15, 11.03, 40.04], [5.71, 11.04, 40.05], [2.45, 12.82, 39.34], [3.83, 10.74, 39.33], [0.57, 9.11, 38.63], [0.56, 12.53, 38.62], [1.31, 10.8, 38.27], [2.37, 8.4, 38.27], [1.18, 13.0, 36.92], [3.65, 11.97, 36.92], [5.45, 11.26, 36.57], [1.92, 11.27, 36.58], [2.2, 9.63, 35.86], [0.04, 10.98, 35.85], [3.88, 9.34, 35.15], [0.32, 9.33, 35.14], [4.61, 11.04, 34.79], [2.13, 12.07, 34.8], [0.93, 9.81, 33.45], [3.41, 8.78, 33.44], [1.66, 11.5, 33.09], [5.22, 11.51, 33.1], [1.96, 13.3, 32.41], [3.34, 11.22, 32.4], [0.07, 9.58, 31.69], [3.62, 9.58, 31.66], [0.8, 11.28, 31.31], [1.88, 8.89, 31.33], [4.21, 10.06, 29.99], [3.13, 12.47, 30.03], [4.94, 11.74, 29.56], [1.43, 11.76, 29.61], [1.67, 10.12, 28.9], [6.6, 11.48, 28.75], [3.39, 9.9, 28.12], [6.82, 9.75, 28.34], [4.01, 11.57, 27.9], [1.6, 12.63, 27.88]], "relaxed_positions_A": [[0.23, 4.45, 6.55], [3.32, 4.45, 6.55], [5.32, 4.21, 6.9], [1.77, 7.98, 6.76], [5.32, 2.35, 7.39], [1.77, 4.28, 7.45], [0.24, 10.19, 7.77], [3.31, 10.19, 7.77], [5.32, 9.91, 8.17], [1.77, 9.2, 7.93], [1.77, 12.91, 8.19], [1.77, 2.66, 8.14], [5.32, 5.27, 8.5], [3.44, 12.2, 8.59], [0.1, 12.2, 8.6], [1.78, 5.41, 8.81], [5.32, 8.09, 8.6], [5.32, 11.69, 8.87], [5.32, 1.6, 8.99], [1.77, 0.92, 8.99], [6.75, 0.57, 9.14], [3.89, 0.57, 9.14], [5.32, 6.62, 9.58], [1.77, 8.43, 9.52], [5.32, 2.84, 10.23], [1.77, 6.65, 10.32], [6.75, 6.51, 10.62], [3.88, 6.52, 10.62], [0.32, 11.65, 10.64], [3.22, 11.65, 10.64], [5.32, 11.47, 10.83], [1.77, 1.43, 10.93], [5.32, 9.64, 11.55], [1.77, 11.47, 11.65], [0.34, 3.69, 12.04], [3.21, 3.69, 12.04], [5.32, 3.38, 12.11], [1.77, 2.65, 12.18], [1.77, 6.43, 12.29], [1.77, 9.86, 12.33], [5.32, 12.62, 12.37], [3.55, 5.76, 12.66], [0.0, 5.76, 12.66], [1.77, 12.63, 12.96], [5.32, 1.67, 13.0], [5.32, 5.1, 13.04], [5.32, 8.88, 13.14], [1.77, 8.14, 13.22], [6.75, 7.83, 13.29], [3.89, 7.83, 13.29], [5.32, 0.05, 13.69], [1.77, 1.87, 13.76], [5.32, 10.12, 14.39], [1.77, 0.07, 14.52], [6.75, 13.55, 14.72], [3.89, 13.55, 14.72], [0.34, 5.21, 14.78], [3.2, 5.21, 14.78], [5.32, 4.96, 14.99], [1.77, 8.64, 15.11], [5.32, 3.16, 15.74], [1.77, 4.98, 15.81], [0.34, 10.92, 16.21], [3.21, 10.92, 16.21], [5.32, 10.61, 16.28], [1.77, 9.88, 16.36], [1.77, 13.66, 16.46], [1.77, 3.36, 16.5], [5.32, 6.13, 16.54], [3.55, 12.99, 16.84], [0.0, 12.99, 16.84], [1.77, 6.13, 17.13], [5.32, 8.9, 17.17], [5.32, 12.33, 17.21], [5.32, 2.38, 17.32], [1.77, 1.65, 17.4], [6.75, 1.34, 17.46], [3.89, 1.34, 17.46], [5.32, 7.28, 17.86], [1.77, 9.1, 17.94], [5.32, 3.62, 18.56], [1.77, 7.3, 18.69], [6.75, 7.05, 18.89], [3.89, 7.05, 18.89], [0.34, 12.44, 18.95], [3.2, 12.44, 18.95], [5.32, 12.19, 19.16], [1.77, 2.14, 19.28], [5.32, 10.39, 19.91], [1.77, 12.21, 19.98], [0.34, 4.43, 20.38], [3.21, 4.43, 20.38], [5.32, 4.12, 20.45], [1.77, 3.38, 20.53], [1.77, 7.16, 20.64], [1.77, 10.59, 20.67], [5.32, 13.36, 20.71], [3.55, 6.5, 21.01], [0.0, 6.5, 21.01], [1.77, 13.36, 21.31], [5.32, 2.4, 21.35], [5.32, 5.83, 21.38], [5.32, 9.61, 21.49], [1.77, 8.88, 21.57], [6.77, 8.57, 21.62], [3.88, 8.58, 21.59], [5.35, 0.77, 22.03], [1.77, 2.63, 22.13], [5.37, 10.79, 22.8], [1.81, 0.83, 22.84], [6.82, 0.47, 23.0], [3.87, 0.45, 22.96], [0.16, 5.49, 22.98], [3.07, 5.69, 22.88], [5.17, 5.62, 23.31], [2.01, 9.62, 23.45], [4.85, 4.55, 24.9], [1.64, 5.63, 23.94], [0.63, 11.59, 24.94], [3.43, 11.78, 24.61], [5.55, 11.25, 24.81], [2.12, 10.64, 24.85], [1.86, 0.75, 24.84], [1.78, 4.24, 24.95], [5.04, 7.4, 24.15], [3.88, 0.13, 24.96], [0.14, 13.64, 25.06], [1.5, 7.19, 24.75], [5.93, 9.49, 25.5], [5.55, 13.04, 25.59], [5.03, 3.15, 25.93], [1.46, 2.45, 25.79], [5.19, 1.87, 24.78], [3.27, 2.64, 26.46], [5.26, 7.84, 25.82], [2.56, 9.67, 26.35], [6.86, 3.34, 26.39], [1.75, 7.7, 26.54], [6.4, 6.62, 26.41], [3.7, 7.17, 26.52], [5.32, 2.17, 43.86], [0.65, 1.1, 43.83], [5.83, 3.83, 43.43], [6.08, 0.6, 43.45], [6.23, 12.58, 42.97], [4.06, 0.21, 42.92], [4.35, 1.98, 42.18], [4.36, 12.31, 42.15], [1.56, 0.25, 41.71], [6.18, 1.28, 41.71], [4.96, 12.77, 40.43], [3.88, 1.44, 40.44], [5.69, 0.74, 40.05], [2.16, 0.75, 40.06], [5.98, 2.54, 39.35], [0.27, 0.46, 39.34], [4.11, 12.54, 38.63], [4.1, 2.24, 38.62], [4.84, 0.52, 38.28], [5.91, 11.84, 38.28], [4.71, 2.71, 36.93], [0.1, 1.68, 36.93], [1.9, 0.98, 36.57], [5.46, 0.99, 36.58], [5.74, 13.07, 35.87], [3.57, 0.69, 35.86], [0.32, 12.78, 35.15], [3.85, 12.77, 35.15], [1.05, 0.75, 34.8], [5.67, 1.78, 34.8], [4.47, 13.24, 33.45], [6.94, 12.22, 33.45], [5.2, 1.21, 33.1], [1.67, 1.22, 33.11], [5.5, 3.01, 32.4], [6.87, 0.93, 32.39], [3.62, 13.03, 31.7], [0.05, 13.01, 31.68], [4.35, 0.99, 31.31], [5.42, 12.32, 31.29], [0.65, 13.5, 30.01], [6.7, 2.18, 29.99], [1.4, 1.46, 29.58], [4.98, 1.47, 29.61], [5.24, 13.58, 28.82], [3.08, 1.17, 28.83], [7.0, 13.32, 28.27], [3.26, 13.16, 28.31], [0.51, 1.25, 27.84], [5.19, 2.37, 27.89], [5.32, 9.04, 43.86], [0.65, 7.96, 43.83], [5.83, 10.7, 43.43], [6.08, 7.47, 43.45], [6.23, 5.72, 42.97], [4.06, 7.07, 42.92], [4.35, 8.85, 42.18], [4.36, 5.44, 42.15], [1.56, 7.11, 41.71], [6.18, 8.14, 41.71], [4.96, 5.91, 40.43], [3.88, 8.3, 40.44], [5.69, 7.6, 40.05], [2.16, 7.61, 40.06], [5.98, 9.4, 39.35], [0.27, 7.32, 39.34], [4.11, 5.68, 38.63], [4.1, 9.1, 38.62], [4.84, 7.38, 38.28], [5.91, 4.98, 38.28], [4.71, 9.58, 36.93], [0.1, 8.55, 36.93], [1.9, 7.84, 36.57], [5.46, 7.85, 36.58], [5.74, 6.2, 35.87], [3.57, 7.55, 35.86], [0.32, 5.92, 35.15], [3.85, 5.91, 35.15], [1.05, 7.61, 34.8], [5.67, 8.65, 34.8], [4.47, 6.38, 33.45], [6.94, 5.35, 33.45], [5.2, 8.08, 33.1], [1.67, 8.09, 33.11], [5.49, 9.88, 32.41], [6.87, 7.79, 32.4], [3.62, 6.15, 31.68], [0.06, 6.15, 31.67], [4.33, 7.86, 31.32], [5.42, 5.45, 31.32], [0.66, 6.66, 30.01], [6.65, 9.05, 30.03], [1.43, 8.33, 29.64], [4.89, 8.33, 29.61], [5.24, 6.69, 28.9], [3.07, 8.06, 28.86], [6.96, 6.42, 28.21], [3.4, 6.32, 28.18], [0.52, 8.19, 27.92], [5.14, 9.13, 27.87], [1.78, 5.61, 43.86], [4.2, 4.53, 43.83], [2.28, 7.27, 43.43], [2.53, 4.04, 43.45], [2.69, 2.28, 42.97], [0.51, 3.64, 42.92], [0.81, 5.41, 42.18], [0.82, 2.01, 42.15], [5.11, 3.68, 41.71], [2.64, 4.71, 41.71], [1.42, 2.48, 40.43], [0.34, 4.87, 40.44], [2.14, 4.17, 40.05], [5.7, 4.18, 40.06], [2.44, 5.97, 39.35], [3.82, 3.89, 39.34], [0.56, 2.25, 38.63], [0.55, 5.67, 38.62], [1.3, 3.95, 38.28], [2.37, 1.55, 38.28], [1.17, 6.14, 36.93], [3.64, 5.12, 36.93], [5.44, 4.41, 36.57], [1.91, 4.42, 36.58], [2.19, 2.77, 35.87], [0.03, 4.12, 35.86], [3.87, 2.49, 35.15], [0.31, 2.48, 35.15], [4.6, 4.18, 34.8], [2.12, 5.22, 34.8], [0.92, 2.95, 33.45], [3.4, 1.92, 33.45], [1.66, 4.65, 33.1], [5.21, 4.65, 33.11], [1.95, 6.44, 32.4], [3.33, 4.36, 32.39], [0.08, 2.74, 31.68], [3.61, 2.72, 31.68], [0.81, 4.43, 31.3], [1.88, 2.02, 31.3], [4.21, 3.18, 30.01], [3.15, 5.6, 29.99], [4.97, 4.89, 29.59], [1.43, 4.95, 29.59], [1.68, 3.28, 28.83], [6.66, 4.65, 28.85], [3.4, 3.01, 28.25], [6.93, 2.94, 28.2], [4.12, 4.66, 27.89], [1.64, 5.88, 27.86], [1.78, 12.47, 43.86], [4.2, 11.39, 43.83], [2.28, 0.4, 43.43], [2.53, 10.9, 43.45], [2.69, 9.15, 42.97], [0.51, 10.5, 42.92], [0.81, 12.28, 42.18], [0.82, 8.87, 42.15], [5.11, 10.54, 41.71], [2.64, 11.57, 41.71], [1.42, 9.34, 40.43], [0.34, 11.74, 40.44], [2.14, 11.03, 40.05], [5.7, 11.04, 40.06], [2.44, 12.83, 39.35], [3.82, 10.75, 39.34], [0.56, 9.11, 38.63], [0.55, 12.54, 38.62], [1.3, 10.81, 38.28], [2.37, 8.41, 38.28], [1.17, 13.01, 36.93], [3.64, 11.98, 36.93], [5.44, 11.27, 36.57], [1.91, 11.28, 36.58], [2.19, 9.64, 35.87], [0.03, 10.99, 35.86], [3.87, 9.35, 35.15], [0.31, 9.34, 35.15], [4.6, 11.05, 34.8], [2.12, 12.08, 34.8], [0.92, 9.81, 33.45], [3.4, 8.78, 33.45], [1.66, 11.51, 33.1], [5.21, 11.52, 33.11], [1.95, 13.31, 32.41], [3.33, 11.23, 32.4], [0.06, 9.59, 31.7], [3.61, 9.59, 31.68], [0.79, 11.29, 31.31], [1.87, 8.9, 31.33], [4.2, 10.07, 29.99], [3.12, 12.48, 30.03], [4.92, 11.75, 29.56], [1.41, 11.76, 29.61], [1.66, 10.13, 28.89], [6.59, 11.49, 28.76], [3.38, 9.9, 28.14], [6.81, 9.76, 28.34], [4.0, 11.58, 27.89], [1.58, 12.64, 27.88]], "largest_force_eV_per_A": 0.061}, "notes_on_the_results": {"warnings": ["Zn₃Mo₂O₉'s bare levels, and so the dipole, are those of its partly filled plane, and may be far from a real surface's. So may the line-up, where the crystals hardly bond.", "The joined cell has rearranged, moving an atom of O in Zn₃Mo₂O₉ by 1.9 Å, and another search could end elsewhere."]}, "run_times": ["structure search with the learned potential PET-MAD and D3 (340 atoms): 1,929 s on 16 vCPUs (AMD EPYC).", "r²SCAN+rVV10 potentials and edges of a bulk crystal in our DFT code, 2 runs (10 to 28 atoms): 8 to 9 s each on 16 vCPUs (AMD EPYC).", "HSE06 band edges of a bulk crystal in our DFT code (28 atoms): 12 s on 60 vCPUs (AMD EPYC).", "HSE06 band edges of a bulk crystal in our DFT code (10 atoms): 20 s on 16 vCPUs (Intel Xeon).", "r²SCAN+rVV10 relaxation of a slab in our DFT code, 3 runs (140 to 340 atoms): 121 to 1,629 s each on 16 vCPUs (Intel Xeon).", "r²SCAN+rVV10 single point of a slab in our DFT code, 3 runs (140 to 340 atoms): 131 to 469 s each on 16 vCPUs (Intel Xeon)."]}